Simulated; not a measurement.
{"formula": "GaCr3S5", "space_group": "P1", "property": "Bader charges", "method": {"name": "r²SCAN, with Bader's analysis of the density", "program": "our DFT code", "known_error": "In our tests on over 100 crystals, our DFT code's and VASP's mean charges of an element differed by 0.01 e in the median, and by about 0.3 e at most, in perchlorates, where our DFT code's match a calculation with all the electrons."}, "notes": ["Sites are numbered by element in the order of the structure's list, and are given only where an element's atoms differ by 0.05 e or more.", "A Bader charge is not an oxidation state: in a salt it's usually smaller, and in an alloy it also counts how the atoms share the space.", "Our own script averages the atoms' charges, and gives any maximum of the density on a bond between two like atoms of a non-metal or metalloid to those atoms.", "The remaining notes are on the crystal's structure and ground state.", "r²SCAN can choose the wrong magnetic order, or give one to a crystal that really has none."], "caution": "The crystal's structure or ground state is in some doubt; see the notes after the results.", "structure": {"cell": {"a": 3.474, "b": 9.839, "c": 10.857, "alpha": 106.14, "beta": 99.16, "gamma": 99.99}, "sites": [["Ga", "1a", 0, 0, 0], ["Ga", "1a", 0.4084, 0.3085, 0.4071], ["Cr", "1a", 0.1941, 0.6491, 0.2005], ["Cr", "1a", 0.4588, 0.3972, 0.9849], ["Cr", "1a", 0.4752, 0.5945, 0.8162], ["Cr", "1a", 0.6972, 0.1546, 0.7037], ["Cr", "1a", 0.9197, 0.7141, 0.5892], ["Cr", "1a", 0.9408, 0.9109, 0.4319], ["S", "1a", 0.0227, 0.3842, 0.1261], ["S", "1a", 0.0582, 0.7634, 0.8207], ["S", "1a", 0.1255, 0.1662, 0.551], ["S", "1a", 0.2696, 0.1454, 0.8565], ["S", "1a", 0.3363, 0.5445, 0.5843], ["S", "1a", 0.3688, 0.9131, 0.2858], ["S", "1a", 0.5152, 0.8942, 0.5973], ["S", "1a", 0.6225, 0.6559, 0.0517], ["S", "1a", 0.7713, 0.6516, 0.3526], ["S", "1a", 0.8818, 0.4141, 0.8143]], "relaxed_in": "r²SCAN", "starting_structure": "a guess, made by putting other elements into another crystal's structure, and relaxing or resizing it with learned potentials"}, "values": {"mean_charges_e": {"Ga": 0.66, "Cr": 1.39, "S": -0.97}, "charges_of_unlike_sites_e": {"S1": -0.92, "S2": -0.93, "S3": -1.0, "S4": -0.98, "S5": -0.93, "S6": -0.89, "S7": -1.05, "S8": -0.98, "S9": -0.96, "S10": -1.03}, "mean_basin_volumes_Å3": {"Ga": 26.4, "Cr": 9.5, "S": 23.3}}, "ground_state": {"method": "r²SCAN", "program": "our DFT code", "energy_above_hull_meV_per_atom": 80, "magnetic_order": "ferrimagnetic", "kind_of_order_is_decided_in_this_method": false}, "notes_on_the_results": {"notes": ["The remaining notes are on the crystal's structure and ground state.", "The crystal's relaxation began in space group C2/m with 18 atoms in the primitive cell, and didn't keep that symmetry.", "The magnetic order is undecided, since the order that was lowest in rougher runs has no final run on this structure.", "The pattern of the opposed spins is in doubt, since the order that was lowest in rougher runs seems to lack a change of structure by which the ground state gained.", "Without a U, the gap in r²SCAN of a compound with moments on an open d shell can be several times too narrow."]}, "run_times": {"this_property": ["Our DFT code, r²SCAN single point with Bader charges (36 atoms, 96 k-points, spin-polarised): 5.2 min on 16 vCPUs (AMD EPYC)."]}}